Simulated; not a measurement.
{"material": "Pbcn W₂C(101) on P6₃mc InN(0001)A", "family": "metals on semiconductors and insulators", "design": {"substrate": "InN", "film": "W2C", "fit": 1}, "method": "One abrupt interface between two stoichiometric slabs in vacuum, at 0 K, with the film strained to the substrate. Indices are on the axes of each space group's standard setting. Each crystal was relaxed beforehand in r²SCAN+rVV10 in VASP. The learned potential PET-MAD ranked its faces and endings, and with D3 chose the arrangement, and but for magnetic metals and some other magnets set the film's thinning and inner displacements and each slab's far face, which DFT holds as they are. r²SCAN+rVV10 in our DFT code (PAW, 480 eV, dipole correction) relaxed up to 6 Å on each side of the interface, and the same atoms of each slab alone, for up to three pairs of endings. The values are those of the pair with the highest work of separation less the cost of its two cuts, which is the potential's less what the bare slabs gain in DFT. Band edges are those of the unstrained bulk crystals in HSE06, plus any spin–orbit shift from r²SCAN in VASP, lined up by the atoms' potentials in each slab's middle, and followed to the interface along any field there.", "check_against_measurements": {"summary": "The barriers were compared with published measurements on 249 pairs, whatever face was measured and with a pair's two barriers related by its measured gap, and were 0.45 eV off for electrons and 0.53 for holes (root mean square), with the largest misses on wide gaps. Their differences between two substrates under one metal beat predicting none, though for electrons only narrowly without the gaps of over 5 eV, but those between two metals on one substrate didn't: they were 0.44 eV off against 0.38, though 70% of those measured at 0.2 eV or more had the right sign. The works were compared with those of 62 pairs, mostly from liquid drops on ceramics or glass and then raised by 28% (the median by which the solid metals' calculated surface energies exceed their liquids' measured surface tensions), and were 0.76 J/m² too high on average, most of all on nitrides, SiC and diamond, and their differences were worse than predicting none (1.04 against 0.54 J/m²). The dipole is unchecked. Where two metals' barriers were calculated to differ by 0.65 eV or more, the measured difference was typically a third of that, so a ranking of metals is the calculation's, and may not hold in real contacts. The 25 electron barriers that were calculated at 0.6 eV or less, with 1.5 eV or more for holes, were 0.5 eV too low on average. About a fifth of the library was added after this comparison: most of its magnets, ordered alloys and semimetals, every crystal of over 24 atoms, and those with Pr, Nd or a noble gas. Eleven electron barriers with those metals, seven of them Cr's, were then 0.77 eV off, or 0.43 without Cr on BN, which was 2.2 eV too low. Three more were stopped unfinished.", "properties": {"electron barrier": {"bar": "missed, with an error in a change of substrate of 0.63 eV, against a bar of 0.40 and 1.31 for predicting no change", "least_change_taken_as_resolved": "0.65 eV"}, "hole barrier": {"bar": "missed, with an error in a change of substrate of 0.80 eV, against a bar of 0.40 and 1.71 for predicting no change", "least_change_taken_as_resolved": "0.8 eV"}}, "failed": {"a barrier's change between two metals on one substrate": "an error of 0.44 eV, against a bar of 0.40 and 0.38 for predicting no change", "work of separation": "an error in a change of 1.04 J/m², against a bar of 0.45 and 0.54 for predicting no change"}}, "known_limit": "Against measurements of liquid metals on crystals with a gap, this method's works of separation did worse than predicting no change. They are those of ideal, clean faces, and can be many times the measured ones, above all on diamond, SiC and nitrides.", "warnings": ["Nothing tests how far the two crystals would react in time, or whether this interface could be grown. Other faces, endings or oxygen contents can give very different values."], "caution": "Some of these results are doubtful; see the notes after them.", "substrate": {"formula": "InN", "space_group": "P6_3mc", "lattice_lengths_A": [3.54, 3.54, 5.723], "face": "(0001)A", "cells_in_the_ending": 4, "outer_planes_before_relaxing": "N, In₄ at 2.2 Å, N₄ at 2.9 Å", "on_the_relaxed_bare_face": "each element's outermost atom lies at a depth of 0.0 Å for N and 1.2 Å for In", "hse06_gap_eV": 0.68, "r2scan_rvv10_gap_without_spin_orbit_coupling_eV": 0.04, "spin_orbit_coupling_included": true, "bare_ionisation_energy_eV": 5.84, "bare_electron_affinity_eV": 5.16}, "film": {"formula": "W2C", "space_group": "Pbcn", "lattice_lengths_A": [4.705, 6.063, 5.194], "face": "(101)", "cells_in_the_ending": 1, "outer_planes_before_relaxing": "W, W₂ at 1.2 Å, WC₂ at 1.5 Å, W at 1.7 Å (the cut goes through a plane of W₂, and leaves it partly filled, with W)", "on_the_relaxed_bare_face": "each element's outermost atom lies at a depth of 0.0 Å for W and 0.7 Å for C", "note": "The lattice lengths are the unstrained crystal's, and the bare levels the strained film's.", "bare_work_function_eV": 4.27}, "fit": "2 cells of W₂C(101) on 8 of InN(0001)A, with [10-1] along [11-20], in 86.8 Å² and 212 atoms; the film is strained by +1.1% and +1.0% in the plane and −0.7% along its normal", "values": {"electron_barrier_eV": -0.79, "hole_barrier_eV": 1.47, "work_of_separation_J_per_m2": 3.72, "shortest_distance_across_A": 1.92, "interface_dipole_eV": -0.1}, "standard_errors": {"electron_barrier_eV": 0.79, "hole_barrier_eV": 0.79, "interface_dipole_eV": 0.79}, "definitions": {"electron_barrier_eV": "The substrate's conduction edge less the Fermi level.", "hole_barrier_eV": "The Fermi level less the substrate's valence edge.", "work_of_separation_J_per_m2": "The energy to part the interface into two relaxed slabs, with the film still strained.", "shortest_distance_across_A": "The shortest distance between an atom of the substrate and one of the film.", "interface_dipole_eV": "How far joining raises the film's levels against the substrate's, from where a common vacuum level puts them.", "standard_errors": "Rough allowances for tied endings, a field in a slab, charge in r²SCAN's bands or a semimetal's gap on the k-mesh. They aren't statistical, and leave out the method's own error."}, "search": ["the learned potential PET-MAD, with D3's dispersion, relaxed 96 placings of 6 pairs of endings, and has a work of separation of 3.56 J/m² for this one", "InN(0001)A is made neutral by a partly filled outer plane, and ends, before relaxing and in 4 cells of its face, in N, In₄ at 2.2 Å, N₄ at 2.9 Å", "W₂C ends, before relaxing and in one cell of its face, in W, W₂ at 1.2 Å, WC₂ at 1.5 Å, W at 1.7 Å (the cut goes through a plane of W₂, and leaves it partly filled, with W)"], "other_endings": ["in the same DFT with InN ending in In₃, N₄ at 0.7 Å, In₄ at 2.9 Å, which ranks 0.35 J/m² behind: electron barrier −0.84 eV, hole barrier 1.53 eV, dipole +1.33 eV and work of separation 3.69 J/m², with a bare ionisation energy of 4.47 eV for InN and W–N nearest across (its joined cell's furthest atom, of W, moved 1.80 Å; less sure, for charge in r²SCAN's own bands, a negative barrier, states deep in a bare slab's gap, a rearranged joined cell and the start of a reaction or of mixing)", "in the same DFT with W₂C ending in W₂, WC₂ at 0.4 Å, W at 0.6 Å, W₂ at 1.8 Å, which ranks 0.37 J/m² behind: electron barrier −0.45 eV, hole barrier 1.14 eV, dipole −0.19 eV and work of separation 3.29 J/m², with a bare work function of 4.51 eV for W₂C and W–N nearest across (its joined cell's furthest atom, of N, moved 1.69 Å; less sure, for charge in r²SCAN's own bands, a negative barrier, states deep in a bare slab's gap, a rearranged joined cell and a rearranged bare slab)"], "bonding": "shortest distance across 1.92 Å (W–N, the film's atom first); contacts within 1.17 times their covalent radii and 0.7 Å of both atoms' shortest: W–N 12.7 per nm² at 1.92–2.36 Å, W–In 3.5 per nm² at 2.84–2.93 Å", "structure": {"cell_A": [[7.081, 0.0, 0.0], [0.0, 12.264, 0.0], [0.0, 0.0, 48.0]], "symbols": "N N N In In In In N N N N In In In In N N N N In In In In N N N N In In In In N N N N In In In In N N N N In In In In N N N N In In In In N N N N In In In In N N N N In In In In N N N N In In In In N N N N In In In In N N N N In In In In N N N N In In In In N N N N In In In In N N N N In In In In N N N N In In In In N W C C W W W W C C W W W W C C W W W W C C W W W W C C W W W W C C W W W W C C W W W W C C W W W W C C W W W W C C W W W W C C W W W W C C W W W W C C W W W W C C W W W", "substrate_atoms": 128, "positions_from_the_learned_potential_A": [[1.8, 5.08, 6.97], [3.54, 2.08, 6.96], [5.28, 5.09, 6.97], [5.12, 0.9, 7.58], [3.54, 4.08, 7.55], [1.97, 0.91, 7.58], [7.08, 4.3, 7.58], [5.32, 1.03, 9.74], [3.54, 4.09, 9.77], [1.76, 1.03, 9.74], [0.0, 4.07, 9.74], [1.79, 5.1, 10.42], [3.54, 2.06, 10.42], [5.29, 5.1, 10.42], [0.0, 2.04, 10.44], [1.77, 5.11, 12.59], [3.54, 2.04, 12.59], [5.31, 5.11, 12.59], [7.08, 2.04, 12.59], [5.31, 1.02, 13.28], [3.54, 4.09, 13.28], [1.77, 1.02, 13.28], [7.08, 4.09, 13.28], [5.31, 1.02, 15.45], [3.54, 4.09, 15.45], [1.77, 1.02, 15.45], [7.08, 4.09, 15.45], [1.77, 5.11, 16.14], [3.54, 2.04, 16.14], [5.31, 5.11, 16.14], [7.08, 2.04, 16.14], [1.77, 5.11, 18.31], [3.54, 2.04, 18.31], [5.31, 5.11, 18.31], [7.08, 2.04, 18.31], [5.31, 1.02, 19.0], [3.54, 4.09, 19.0], [1.77, 1.02, 19.0], [7.08, 4.09, 19.0], [5.31, 1.02, 21.17], [3.54, 4.09, 21.17], [1.77, 1.02, 21.17], [7.08, 4.09, 21.17], [1.77, 5.11, 21.86], [3.54, 2.04, 21.86], [5.31, 5.11, 21.86], [7.08, 2.04, 21.86], [1.82, 5.11, 24.05], [3.52, 2.08, 24.06], [5.28, 5.09, 24.06], [0.01, 2.04, 24.02], [5.3, 1.03, 24.61], [3.53, 4.09, 24.82], [1.76, 1.03, 24.72], [0.02, 4.1, 24.64], [5.31, 1.02, 26.73], [3.55, 4.08, 27.25], [1.71, 1.05, 26.88], [0.08, 4.12, 26.75], [1.49, 5.27, 27.9], [3.56, 1.69, 27.77], [5.56, 5.25, 27.57], [7.01, 2.15, 27.56], [0.16, 0.96, 30.24], [5.34, 11.22, 6.97], [0.0, 8.21, 6.96], [1.74, 11.22, 6.97], [1.58, 7.03, 7.58], [0.0, 10.22, 7.55], [5.51, 7.04, 7.58], [3.54, 10.44, 7.58], [1.78, 7.16, 9.74], [7.08, 10.22, 9.77], [5.3, 7.16, 9.74], [3.54, 10.2, 9.74], [5.33, 11.23, 10.42], [0.0, 8.2, 10.42], [1.75, 11.23, 10.42], [3.54, 8.17, 10.44], [5.31, 11.24, 12.59], [-0.0, 8.18, 12.59], [1.77, 11.24, 12.59], [3.54, 8.18, 12.59], [1.77, 7.15, 13.28], [7.08, 10.22, 13.28], [5.31, 7.15, 13.28], [3.54, 10.22, 13.28], [1.77, 7.15, 15.45], [7.08, 10.22, 15.45], [5.31, 7.15, 15.45], [3.54, 10.22, 15.45], [5.31, 11.24, 16.14], [-0.0, 8.18, 16.14], [1.77, 11.24, 16.14], [3.54, 8.18, 16.14], [5.31, 11.24, 18.31], [-0.0, 8.18, 18.31], [1.77, 11.24, 18.31], [3.54, 8.18, 18.31], [1.77, 7.15, 19.0], [7.08, 10.22, 19.0], [5.31, 7.15, 19.0], [3.54, 10.22, 19.0], [1.77, 7.15, 21.17], [7.08, 10.22, 21.17], [5.31, 7.15, 21.17], [3.54, 10.22, 21.17], [5.31, 11.24, 21.86], [-0.0, 8.18, 21.86], [1.77, 11.24, 21.86], [3.54, 8.18, 21.86], [5.3, 11.21, 24.06], [0.0, 8.17, 24.0], [1.8, 11.25, 24.06], [3.51, 8.2, 24.08], [1.73, 7.14, 24.71], [0.03, 10.2, 24.66], [5.31, 7.16, 24.62], [3.54, 10.22, 24.75], [1.66, 7.17, 26.88], [0.08, 10.17, 26.79], [5.36, 7.21, 26.75], [3.55, 10.19, 27.23], [5.57, 11.34, 27.54], [7.05, 8.23, 27.76], [1.55, 11.37, 27.75], [3.52, 7.88, 27.49], [3.61, 8.31, 29.78], [4.08, 5.54, 40.81], [2.55, 4.22, 41.04], [6.14, 5.68, 40.88], [1.06, 5.6, 40.48], [1.34, 2.75, 40.33], [6.13, 4.0, 39.45], [6.04, 1.01, 39.33], [4.64, 2.53, 39.25], [1.09, 1.0, 39.13], [3.24, 1.0, 38.94], [3.24, 4.03, 38.9], [0.92, 2.53, 37.71], [0.94, 5.59, 37.66], [6.55, 4.07, 37.42], [3.03, 5.62, 37.43], [5.13, 5.63, 37.16], [5.1, 2.55, 37.08], [2.91, 4.06, 35.98], [2.88, 1.0, 35.94], [1.43, 2.56, 35.68], [4.99, 0.98, 35.68], [0.02, 1.01, 35.41], [7.06, 4.07, 35.37], [4.88, 2.55, 34.28], [4.85, 5.61, 34.22], [3.4, 4.07, 33.98], [6.95, 5.63, 33.93], [1.97, 5.64, 33.65], [1.94, 2.57, 33.61], [6.83, 4.03, 32.53], [6.83, 0.99, 32.48], [5.36, 2.51, 32.22], [1.87, 0.99, 32.23], [3.95, 0.94, 31.99], [3.92, 4.04, 32.0], [1.6, 2.53, 30.75], [1.67, 5.36, 30.82], [0.17, 3.99, 30.33], [3.73, 5.6, 30.45], [5.82, 5.51, 30.4], [5.78, 2.59, 30.2], [3.67, 3.99, 29.18], [4.08, 11.67, 40.81], [2.55, 10.35, 41.04], [6.14, 11.81, 40.88], [1.06, 11.73, 40.48], [1.34, 8.89, 40.33], [6.13, 10.14, 39.45], [6.04, 7.14, 39.33], [4.64, 8.66, 39.25], [1.09, 7.14, 39.13], [3.24, 7.13, 38.94], [3.24, 10.17, 38.9], [0.92, 8.66, 37.71], [0.94, 11.73, 37.66], [6.55, 10.2, 37.42], [3.03, 11.75, 37.43], [5.13, 11.76, 37.16], [5.1, 8.69, 37.08], [2.91, 10.2, 35.98], [2.88, 7.13, 35.94], [1.43, 8.69, 35.68], [4.99, 7.11, 35.68], [0.02, 7.14, 35.41], [7.06, 10.2, 35.37], [4.86, 8.65, 34.25], [4.84, 11.75, 34.21], [3.38, 10.17, 34.01], [6.94, 11.76, 33.95], [1.97, 11.73, 33.69], [1.92, 8.66, 33.59], [6.82, 10.2, 32.5], [6.8, 7.1, 32.39], [5.35, 8.67, 32.24], [1.8, 7.12, 32.08], [3.89, 7.15, 31.77], [3.91, 10.24, 32.04], [1.71, 8.8, 30.73], [1.63, 11.69, 30.74], [0.19, 10.19, 30.33], [3.72, 11.83, 30.49], [5.79, 11.72, 30.36], [5.74, 8.81, 30.26], [3.63, 10.24, 29.21]], "relaxed_positions_A": [[1.8, 5.08, 6.97], [3.54, 2.08, 6.96], [5.28, 5.09, 6.97], [5.12, 0.9, 7.58], [3.54, 4.08, 7.55], [1.97, 0.91, 7.58], [7.08, 4.3, 7.58], [5.32, 1.03, 9.74], [3.54, 4.09, 9.77], [1.76, 1.03, 9.74], [0.0, 4.07, 9.74], [1.79, 5.1, 10.42], [3.54, 2.06, 10.42], [5.29, 5.1, 10.42], [0.0, 2.04, 10.44], [1.77, 5.11, 12.59], [3.54, 2.04, 12.59], [5.31, 5.11, 12.59], [7.08, 2.04, 12.59], [5.31, 1.02, 13.28], [3.54, 4.09, 13.28], [1.77, 1.02, 13.28], [7.08, 4.09, 13.28], [5.31, 1.02, 15.45], [3.54, 4.09, 15.45], [1.77, 1.02, 15.45], [7.08, 4.09, 15.45], [1.77, 5.11, 16.14], [3.54, 2.04, 16.14], [5.31, 5.11, 16.14], [7.08, 2.04, 16.14], [1.77, 5.11, 18.31], [3.54, 2.04, 18.31], [5.31, 5.11, 18.31], [7.08, 2.04, 18.31], [5.31, 1.02, 19.0], [3.54, 4.09, 19.0], [1.77, 1.02, 19.0], [7.08, 4.09, 19.0], [5.31, 1.02, 21.17], [3.54, 4.09, 21.17], [1.77, 1.02, 21.17], [7.08, 4.09, 21.17], [1.77, 5.11, 21.86], [3.54, 2.04, 21.86], [5.31, 5.11, 21.86], [7.08, 2.04, 21.86], [1.83, 5.11, 24.04], [3.49, 2.09, 24.05], [5.28, 5.08, 24.05], [-0.01, 2.03, 24.01], [5.27, 1.03, 24.65], [3.54, 4.09, 24.85], [1.75, 1.03, 24.76], [0.03, 4.09, 24.64], [5.23, 1.01, 26.76], [3.6, 4.14, 27.25], [1.66, 1.02, 26.91], [0.11, 4.1, 26.75], [1.5, 5.21, 27.92], [3.49, 1.63, 27.9], [5.63, 5.27, 27.59], [6.96, 2.13, 27.59], [0.16, 0.95, 30.39], [5.34, 11.22, 6.97], [0.0, 8.21, 6.96], [1.74, 11.22, 6.97], [1.58, 7.03, 7.58], [0.0, 10.22, 7.55], [5.51, 7.04, 7.58], [3.54, 10.44, 7.58], [1.78, 7.16, 9.74], [7.08, 10.22, 9.77], [5.3, 7.16, 9.74], [3.54, 10.2, 9.74], [5.33, 11.23, 10.42], [0.0, 8.2, 10.42], [1.75, 11.23, 10.42], [3.54, 8.17, 10.44], [5.31, 11.24, 12.59], [0.0, 8.18, 12.59], [1.77, 11.24, 12.59], [3.54, 8.18, 12.59], [1.77, 7.15, 13.28], [7.08, 10.22, 13.28], [5.31, 7.15, 13.28], [3.54, 10.22, 13.28], [1.77, 7.15, 15.45], [7.08, 10.22, 15.45], [5.31, 7.15, 15.45], [3.54, 10.22, 15.45], [5.31, 11.24, 16.14], [0.0, 8.18, 16.14], [1.77, 11.24, 16.14], [3.54, 8.18, 16.14], [5.31, 11.24, 18.31], [0.0, 8.18, 18.31], [1.77, 11.24, 18.31], [3.54, 8.18, 18.31], [1.77, 7.15, 19.0], [7.08, 10.22, 19.0], [5.31, 7.15, 19.0], [3.54, 10.22, 19.0], [1.77, 7.15, 21.17], [7.08, 10.22, 21.17], [5.31, 7.15, 21.17], [3.54, 10.22, 21.17], [5.31, 11.24, 21.86], [0.0, 8.18, 21.86], [1.77, 11.24, 21.86], [3.54, 8.18, 21.86], [5.3, 11.21, 24.05], [0.0, 8.16, 24.0], [1.82, 11.25, 24.05], [3.5, 8.2, 24.07], [1.73, 7.14, 24.74], [0.03, 10.21, 24.65], [5.3, 7.16, 24.62], [3.54, 10.22, 24.79], [1.65, 7.13, 26.9], [0.09, 10.15, 26.76], [5.35, 7.2, 26.74], [3.56, 10.16, 27.24], [5.59, 11.33, 27.53], [7.04, 8.22, 27.78], [1.51, 11.33, 27.79], [3.52, 7.81, 27.53], [3.66, 8.29, 29.77], [4.14, 5.54, 40.84], [2.61, 4.22, 41.06], [6.19, 5.68, 40.9], [1.11, 5.6, 40.51], [1.39, 2.75, 40.36], [6.19, 4.0, 39.47], [6.09, 1.01, 39.35], [4.7, 2.53, 39.28], [1.14, 1.0, 39.15], [3.29, 1.0, 38.96], [3.3, 4.04, 38.93], [0.98, 2.53, 37.73], [0.99, 5.59, 37.68], [6.6, 4.07, 37.44], [3.08, 5.62, 37.45], [5.19, 5.63, 37.18], [5.16, 2.55, 37.11], [2.96, 4.06, 36.0], [2.94, 1.0, 35.96], [1.49, 2.56, 35.7], [5.05, 0.98, 35.7], [0.07, 1.01, 35.43], [7.11, 4.07, 35.4], [4.92, 2.57, 34.29], [4.88, 5.61, 34.25], [3.44, 4.06, 33.97], [6.98, 5.64, 33.96], [2.02, 5.62, 33.68], [1.97, 2.57, 33.63], [6.86, 4.06, 32.52], [6.87, 1.0, 32.5], [5.4, 2.51, 32.25], [1.93, 0.98, 32.26], [4.01, 0.92, 31.98], [3.92, 3.98, 31.95], [1.68, 2.58, 30.82], [1.72, 5.42, 30.84], [0.24, 4.04, 30.33], [3.81, 5.59, 30.46], [5.88, 5.55, 30.4], [5.91, 2.58, 30.22], [3.73, 4.0, 29.16], [4.14, 11.67, 40.84], [2.61, 10.35, 41.06], [6.19, 11.81, 40.9], [1.11, 11.73, 40.51], [1.39, 8.89, 40.36], [6.19, 10.14, 39.47], [6.09, 7.14, 39.35], [4.7, 8.66, 39.28], [1.14, 7.14, 39.15], [3.29, 7.13, 38.96], [3.3, 10.17, 38.93], [0.98, 8.66, 37.73], [0.99, 11.73, 37.68], [6.6, 10.2, 37.44], [3.08, 11.75, 37.45], [5.19, 11.76, 37.18], [5.16, 8.69, 37.11], [2.96, 10.2, 36.0], [2.94, 7.13, 35.96], [1.49, 8.69, 35.7], [5.05, 7.11, 35.7], [0.07, 7.14, 35.43], [7.11, 10.2, 35.4], [4.88, 8.66, 34.28], [4.87, 11.76, 34.22], [3.41, 10.17, 34.01], [6.97, 11.77, 33.97], [1.99, 11.72, 33.71], [1.96, 8.65, 33.62], [6.88, 10.18, 32.53], [6.85, 7.11, 32.45], [5.41, 8.69, 32.28], [1.85, 7.1, 32.12], [3.96, 7.15, 31.81], [3.97, 10.26, 32.03], [1.79, 8.77, 30.77], [1.69, 11.7, 30.75], [0.27, 10.16, 30.39], [3.76, 11.81, 30.46], [5.83, 11.69, 30.34], [5.83, 8.78, 30.3], [3.65, 10.18, 29.21]], "largest_force_eV_per_A": 0.077}, "notes_on_the_results": {"warnings": ["Alone, the slab of InN has states deep in its gap, as a face that isn't fully reconstructed does. Its bare levels, the dipole and the work may therefore be far from a real surface's, and so may the line-up where the crystals hardly bond.", "r²SCAN all but closes InN's gap, so its edges are less sure.", "The Fermi level has reached r²SCAN's own conduction band, whose carriers hold it back, so the barriers are less sure. The edges are read just behind the relaxed atoms.", "A negative barrier's size isn't reliable, since the edges were corrected after the charge had settled, and the k-mesh misses the band's extremum. It means that there is little or no barrier, and that the other is about the gap.", "The joined cell has rearranged, moving an atom of N in InN by 1.3 Å, and another search could end elsewhere.", "The crystals have begun to react or mix, and the values include that. These atoms have lost at least half of their shortest bonds to their own crystal, and are bonded to the other: 1 N of InN (from In to W).", "Alone, the slab of InN has rearranged, moving an atom of N by 2.2 Å. Its bare levels are that slab's, and the work is measured against it."]}, "run_times": ["structure search with the learned potential PET-MAD and D3 (212 atoms): 776 s on 16 vCPUs (AMD EPYC).", "r²SCAN+rVV10 potentials and edges of a bulk crystal in our DFT code (4 atoms): 4 s on 16 vCPUs (AMD EPYC).", "HSE06 band edges of a bulk crystal in our DFT code (4 atoms): 6 s on 16 vCPUs (AMD EPYC).", "r²SCAN+rVV10 relaxation of a slab in our DFT code, 7 runs (84 to 212 atoms): 84 to 1,136 s each on 16 vCPUs (AMD EPYC, Intel Xeon).", "r²SCAN+rVV10 single point of a slab in our DFT code, 3 runs (212 atoms): 669 to 886 s each on 60 vCPUs (Intel Xeon).", "r²SCAN+rVV10 single point of a slab in our DFT code, 4 runs (84 to 128 atoms): 91 to 291 s each on 16 vCPUs (AMD EPYC)."]}